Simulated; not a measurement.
{"series": "Ordered monolayers: R–NH₂ → RNH₂*; bare AlN(10-10); 2.59 molecules per nm²", "what_changes": "the tail", "about": "These values are gathered from the members' own records, and the series may have further members that aren't given here. A pair of members is compared in the methods that have both. The methods disagree on it if two put it in opposite orders, each by more than any stated margin, and it's otherwise too close to tell if one is within that margin. Signs are counted likewise. A percentage is null where the mean size is within the margin. Agreement between methods doesn't show that they're right.", "quantities": [{"quantity": "the energy of the equation, per molecule, in eV", "methods_and_checks": ["Plane-wave PAW DFT in VASP 6.6.1, at 0 K with no vibrations. rev-vdW-DF2 relaxed the structures, and r²SCAN+rVV10, optB88-vdW and BEEF-vdW are single points on those. These calculations missed our marks against measured monolayers, as their changes of work function are off by 69 to 87%, mostly too negative, and their energies are unchecked. A second, harder search of 55 random layers found a packing over 0.1 eV lower for 3 of them, by up to 0.3 eV (16%). It moved their changes of work function, which depend strongly on the packing, by about 0.14 eV (12%) on average, and by up to 1.6 eV."], "members": [{"member": "R = butyl", "note": "Protons moved as it relaxed. In each cell the molecules have given 2 to the face, where by the equation they give none. The values are of the relaxed structure.", "rev-vdW-DF2": -2.91, "r²SCAN+rVV10": -3.07, "optB88-vdW": -3.08, "BEEF-vdW": -2.54}, {"member": "R = phenyl", "note": "Protons moved as it relaxed. In each cell the molecules have given 2 to the face, where by the equation they give none. The values are of the relaxed structure.", "rev-vdW-DF2": -3.11, "r²SCAN+rVV10": -3.37, "optB88-vdW": -3.28, "BEEF-vdW": -2.68}, {"member": "R = octyl", "note": "Protons moved as it relaxed. In each cell the molecules have given 2 to the face, where by the equation they give none. The values are of the relaxed structure.", "rev-vdW-DF2": -3.1, "r²SCAN+rVV10": -3.23, "optB88-vdW": -3.39, "BEEF-vdW": -2.8}, {"member": "R = 1H,1H,2H,2H-perfluorodecyl", "note": "Protons moved as it relaxed. In each cell the molecules have given 2 to the face, where by the equation they give none. The values are of the relaxed structure.", "rev-vdW-DF2": -3.31, "r²SCAN+rVV10": -3.64, "optB88-vdW": -3.86, "BEEF-vdW": -3.18}, {"member": "R = dodecyl", "note": "Protons moved as it relaxed. In each cell the molecules have given 2 to the face, where by the equation they give none. The values are of the relaxed structure.", "rev-vdW-DF2": -3.43, "r²SCAN+rVV10": -3.55, "optB88-vdW": -3.86, "BEEF-vdW": -3.09}, {"member": "R = octadecyl", "note": "Protons moved as it relaxed. In each cell the molecules have given 2 to the face, where by the equation they give none. The values are of the relaxed structure.", "rev-vdW-DF2": -3.93, "r²SCAN+rVV10": -4.05, "optB88-vdW": -4.56, "BEEF-vdW": -3.53}], "agreement": {"margin": 0.1, "all methods": {"on_each_member's_sign": {"agree": 6, "disagree": 0}, "on_each_pair's_order": {"agree": 13, "disagree": 1, "too_close_to_tell": 1}}, "r²SCAN+rVV10 against rev-vdW-DF2": {"on_each_member's_sign": {"agree": 6, "disagree": 0}, "on_each_pair's_order": {"agree": 13, "disagree": 0, "too_close_to_tell": 2}, "mean_difference": -0.187, "mean_absolute_difference_as_percent_of_the_mean_size": 5.7, "mean_absolute_difference_in_changes_between_members_as_percent_of_their_mean_size": 23.8}, "optB88-vdW against rev-vdW-DF2": {"on_each_member's_sign": {"agree": 6, "disagree": 0}, "on_each_pair's_order": {"agree": 13, "disagree": 0, "too_close_to_tell": 2}, "mean_difference": -0.373, "mean_absolute_difference_as_percent_of_the_mean_size": 11.3, "mean_absolute_difference_in_changes_between_members_as_percent_of_their_mean_size": 56.9}, "BEEF-vdW against rev-vdW-DF2": {"on_each_member's_sign": {"agree": 6, "disagree": 0}, "on_each_pair's_order": {"agree": 13, "disagree": 0, "too_close_to_tell": 2}, "mean_difference": 0.328, "mean_absolute_difference_as_percent_of_the_mean_size": 10.0, "mean_absolute_difference_in_changes_between_members_as_percent_of_their_mean_size": 29.1}}}, {"quantity": "the change of work function, in eV", "methods_and_checks": ["Plane-wave PAW DFT in VASP 6.6.1, at 0 K with no vibrations. rev-vdW-DF2 relaxed the structures, and r²SCAN+rVV10, optB88-vdW and BEEF-vdW are single points on those. These calculations missed our marks against measured monolayers, as their changes of work function are off by 69 to 87%, mostly too negative, and their energies are unchecked. A second, harder search of 55 random layers found a packing over 0.1 eV lower for 3 of them, by up to 0.3 eV (16%). It moved their changes of work function, which depend strongly on the packing, by about 0.14 eV (12%) on average, and by up to 1.6 eV."], "members": [{"member": "R = butyl", "note": "Protons moved as it relaxed. In each cell the molecules have given 2 to the face, where by the equation they give none. The values are of the relaxed structure.", "rev-vdW-DF2": -1.1, "r²SCAN+rVV10": -1.08, "optB88-vdW": -1.1, "BEEF-vdW": -1.0}, {"member": "R = phenyl", "note": "Protons moved as it relaxed. In each cell the molecules have given 2 to the face, where by the equation they give none. The values are of the relaxed structure.", "rev-vdW-DF2": -0.84, "r²SCAN+rVV10": -0.82, "optB88-vdW": -0.84, "BEEF-vdW": -0.75}, {"member": "R = octyl", "note": "Protons moved as it relaxed. In each cell the molecules have given 2 to the face, where by the equation they give none. The values are of the relaxed structure.", "rev-vdW-DF2": -0.95, "r²SCAN+rVV10": -0.91, "optB88-vdW": -0.94, "BEEF-vdW": -0.85}, {"member": "R = 1H,1H,2H,2H-perfluorodecyl", "note": "Protons moved as it relaxed. In each cell the molecules have given 2 to the face, where by the equation they give none. The values are of the relaxed structure.", "rev-vdW-DF2": -0.57, "r²SCAN+rVV10": -0.52, "optB88-vdW": -0.56, "BEEF-vdW": -0.47}, {"member": "R = dodecyl", "note": "Protons moved as it relaxed. In each cell the molecules have given 2 to the face, where by the equation they give none. The values are of the relaxed structure.", "rev-vdW-DF2": -0.95, "r²SCAN+rVV10": -0.91, "optB88-vdW": -0.94, "BEEF-vdW": -0.85}, {"member": "R = octadecyl", "note": "Protons moved as it relaxed. In each cell the molecules have given 2 to the face, where by the equation they give none. The values are of the relaxed structure.", "rev-vdW-DF2": -0.92, "r²SCAN+rVV10": -0.89, "optB88-vdW": -0.91, "BEEF-vdW": -0.83}], "agreement": {"margin": 0.3, "all methods": {"on_each_member's_sign": {"agree": 6, "disagree": 0}, "on_each_pair's_order": {"agree": 4, "disagree": 0, "too_close_to_tell": 11}}, "r²SCAN+rVV10 against rev-vdW-DF2": {"on_each_member's_sign": {"agree": 6, "disagree": 0}, "on_each_pair's_order": {"agree": 4, "disagree": 0, "too_close_to_tell": 11}, "mean_difference": 0.0333, "mean_absolute_difference_as_percent_of_the_mean_size": 3.8, "mean_absolute_difference_in_changes_between_members_as_percent_of_their_mean_size": null}, "optB88-vdW against rev-vdW-DF2": {"on_each_member's_sign": {"agree": 6, "disagree": 0}, "on_each_pair's_order": {"agree": 4, "disagree": 0, "too_close_to_tell": 11}, "mean_difference": 0.00667, "mean_absolute_difference_as_percent_of_the_mean_size": 0.8, "mean_absolute_difference_in_changes_between_members_as_percent_of_their_mean_size": null}, "BEEF-vdW against rev-vdW-DF2": {"on_each_member's_sign": {"agree": 6, "disagree": 0}, "on_each_pair's_order": {"agree": 4, "disagree": 0, "too_close_to_tell": 11}, "mean_difference": 0.0967, "mean_absolute_difference_as_percent_of_the_mean_size": 10.9, "mean_absolute_difference_in_changes_between_members_as_percent_of_their_mean_size": null}}}]}